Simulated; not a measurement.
{"subject": "Diffusion of O as an interstitial along the (111) twin boundary of NiSi (MnP type)", "series": ["Interstitials diffusing along the (111) twin boundary of NiSi (MnP type), in which the moving element changes", "Diffusion of O as an interstitial along grain boundaries of NiSi (MnP type), in which the boundary changes"], "method": "Plane-wave PAW r²SCAN, at a cutoff of 540 eV, with no spin–orbit coupling, zero-point energy, tunnelling or entropy. The periodic cell has 240 sites and one defect, 10.1 Å from its images. Its size is fixed, as are the atoms at its second boundary, 12.7 Å away. The perfect crystal's cell has 96 sites, and meshes that are about as dense. A learned potential proposed the defect's forms and the hops between them, some of several atoms at once, within about 4.5 Å of the boundary. An optimiser of ours then relaxed on r²SCAN's forces the forms that might be lowest, and the forms and saddles of the lowest routes, aiming at 0.03 eV/Å, on 4 k-points and with a Gaussian smearing of 0.25 eV. Those runs had no spin. Hops in which atoms pass from site to site in a ring round the cell, or that take an antisite about half its width from the rest of the defect, were left out. Each relaxed hop was traced from end to end, in steps that move no atom by more than about 1 Å, so a short one may have no points but its ends and its top. No frequencies were calculated. Each energy is a single point on 21 k-points, with a search for lower electronic states, extrapolated from a smearing of 0.15 eV. There the program solves a few k-points and interpolates to the rest, and the search's trials take a coarser mesh. The other methods are such single points on r²SCAN's deciding structures, on 21 k-points, scaled to their own volume of NiSi: PBEsol (510 eV, lengths × 0.9978) and RPBE (510 eV, lengths × 1.0162). Lengths, charges and moments are r²SCAN's. A route is a chain of hops that carries O on without end, at least partly along the named direction, and its migration barrier is its highest point over that defect's lowest form. Each migration barrier counts from the lowest state in its own cell, so where the boundary binds the mover it can have a higher one than the crystal and still carry more.", "known_errors": "In random cases without a gap, a second search, twice as hard and on another potential, changed the easiest direction's value by 0.03 eV on average (2% of the mean value), and by over 0.1 eV in 4 of 32, and the other direction's by 0.02 eV on average (1% of the mean value), and by over 0.1 eV in 3 of 32. In tests, mostly of metals' grain boundaries, a new search in a cell of about twice the area changed the easiest direction's value by 0.15 eV on average (8% of the mean value), and by over 0.1 eV in 7 of 12, and the other direction's by 0.13 eV on average (6% of the mean value), and by over 0.1 eV in 3 of 11. One ordered boundary or interface at 0 K isn't a real one, which is more disordered and has many routes.", "lab_check": "Too few measurements could be compared to pass or fail our migration barriers in conducting compounds. The mean error of r²SCAN was 1.56 eV for 3 loosely measured activation energies of guests in films of TiN (205% of their size, with all of ours too high). Such measurements disagree widely, and a film may have open gaps between its grains.", "clean_boundary": {"method": "r²SCAN", "crystal": "MnP type", "disorientation_deg": 83.43, "energy_J_m2": 0.748, "excess_volume_A": 0.21, "work_of_separation_J_m2": 3.09, "roomiest_hole_radius_A": 2.15, "roomiest_hole_radius_in_the_bulk_A": 1.93, "repeat_in_coincidence_cells": 1, "found_by": "A search of 1,863 trials on interatomic potentials, ranked by the learned PET-MAD, varied the grains' slide, the boundary's number of atoms and its repeat, at the crystal's composition. r²SCAN relaxed the lowest candidates, and this is the lowest of those that ended soundly, or the simplest that ties with it.", "parted_faces": "That work of separation is to the faces that its cut leaves. "}, "doubts": ["Some of these results are doubtful; see the notes after them."], "in_the_perfect_crystal": [{"defect": "O as an interstitial", "searched": {"PET-MAD": {"starts": 41, "forms": 6, "paths": 55}, "r²SCAN": {"forms": 3, "paths": 2}}, "forms": [{"form": "A", "O": {"neighbours_A": {"Si": [1.73, 1.8, 1.8]}, "next_atom_beyond_those_A": 2.67, "Voronoi_volume_A3": 10.6, "Bader_charge_e": -1.77}, "atoms_between_sites": ["Ni", "O"], "host_atoms_well_off_their_sites": 1, "over_the_lowest_form_eV": {"r²SCAN": 0.0}}, {"form": "B", "O": {"neighbours_A": {"Si": [1.64, 2.3], "Ni": [1.93, 2.01, 2.01]}, "next_atom_beyond_those_A": 2.89, "Voronoi_volume_A3": 9.5, "Bader_charge_e": -1.47}, "over_the_lowest_form_eV": {"r²SCAN": 0.08}}, {"form": "C", "O": {"neighbours_A": {"Si": [1.65, 1.7], "Ni": [1.85]}, "next_atom_beyond_those_A": 2.58, "Voronoi_volume_A3": 9.8, "Bader_charge_e": -1.65}, "over_the_lowest_form_eV": {"r²SCAN": 0.2}}], "main_hops": [{"hop": 1, "between_forms": ["C", "C"], "atoms_that_move_A": [["O", 1.31]], "O_at_the_top": {"neighbours_A": {"Si": [1.72, 1.73, 2.06], "Ni": [1.92]}, "next_atom_beyond_those_A": 2.68, "Voronoi_volume_A3": 9.4, "Bader_charge_e": -1.7}, "top_over_its_two_ends_eV": {"r²SCAN": [0.13, 0.13]}, "top_over_the_lowest_form_eV": {"r²SCAN": 0.33}}, {"hop": 2, "between_forms": ["C", "C"], "atoms_that_move_A": [["O", 0.9]], "O_at_the_top": {"neighbours_A": {"Si": [1.65, 1.65], "Ni": [2.1, 2.11]}, "next_atom_beyond_those_A": 2.78, "Voronoi_volume_A3": 9.6, "Bader_charge_e": -1.68}, "top_over_its_two_ends_eV": {"r²SCAN": [0.36, 0.36]}, "top_over_the_lowest_form_eV": {"r²SCAN": 0.56}}], "lowest_route_in_any_direction": {"hops_in_a_repeat": 4, "repeat_A": 3.35, "highest_hop": 2, "migration_barrier_eV": {"r²SCAN": 0.56, "PBEsol": 0.55, "RPBE": 0.5}}}], "at_the_boundary": [{"defect": "O as an interstitial", "searched": {"PET-MAD": {"starts": 125, "forms": 55, "paths": 765}, "r²SCAN": {"forms": 9, "paths": 11, "further_tops_looked_at": 14}}, "forms": [{"form": "A", "O": {"height_A": 0.0, "neighbours_A": {"Si": [1.64, 1.65], "Ni": [1.99]}, "next_atom_beyond_those_A": 3.01, "Voronoi_volume_A3": 12.0}, "over_the_lowest_form_eV": {"r²SCAN": 0.0}}, {"form": "B", "O": {"height_A": 0.0, "neighbours_A": {"Si": [1.74, 1.74], "Ni": [2.1, 2.1]}, "next_atom_beyond_those_A": 2.57, "Voronoi_volume_A3": 10.5}, "over_the_lowest_form_eV": {"r²SCAN": 0.96}}, {"form": "C", "O": {"height_A": 1.12, "neighbours_A": {"Si": [1.74, 1.75], "Ni": [1.92, 2.03]}, "next_atom_beyond_those_A": 2.87, "Voronoi_volume_A3": 10.3}, "over_the_lowest_form_eV": {"r²SCAN": 1.56}}, {"form": "D", "O": {"height_A": 0.34, "neighbours_A": {"Si": [1.8, 1.83], "Ni": [1.92, 1.99]}, "next_atom_beyond_those_A": 2.49, "Voronoi_volume_A3": 9.7}, "over_the_lowest_form_eV": {"r²SCAN": 2.05}}], "main_hops": [{"hop": 1, "between_forms": ["A", "C"], "atoms_that_move_A": [["O", 1.92], ["Si", 0.81]], "O_at_the_top": {"height_A": 0.64, "neighbours_A": {"Si": [1.75, 1.8], "Ni": [1.91]}, "next_atom_beyond_those_A": 2.47, "Voronoi_volume_A3": 10.5}, "top_over_its_two_ends_eV": {"r²SCAN": [1.73, 0.17]}, "top_over_the_lowest_form_eV": {"r²SCAN": 1.73}}, {"hop": 2, "between_forms": ["D", "B"], "atoms_that_move_A": [["O", 1.36]], "O_at_the_top": {"height_A": 0.34, "neighbours_A": {"Si": [1.8, 1.83], "Ni": [1.92, 1.99]}, "next_atom_beyond_those_A": 2.49, "Voronoi_volume_A3": 9.7}, "top": "Its higher end, as no barrier was found between the two.", "top_over_its_two_ends_eV": {"r²SCAN": [0.0, 1.08]}, "top_over_the_lowest_form_eV": {"r²SCAN": 2.05}}, {"hop": 3, "between_forms": ["D", "A"], "atoms_that_move_A": [["O", 2.09]], "O_at_the_top": {"height_A": 0.34, "neighbours_A": {"Si": [1.8, 1.83], "Ni": [1.92, 1.99]}, "next_atom_beyond_those_A": 2.49, "Voronoi_volume_A3": 9.7}, "top": "Its higher end, as no barrier was found between the two.", "top_over_its_two_ends_eV": {"r²SCAN": [0.0, 2.05]}, "top_over_the_lowest_form_eV": {"r²SCAN": 2.05}}, {"hop": 4, "between_forms": ["C", "B"], "atoms_that_move_A": [["O", 2.16]], "O_at_the_top": {"height_A": 0.15, "neighbours_A": {"Si": [1.74], "Ni": [1.94, 1.99]}, "next_atom_beyond_those_A": 2.21, "Voronoi_volume_A3": 10.2}, "top_over_its_two_ends_eV": {"r²SCAN": [0.52, 1.11]}, "top_over_the_lowest_form_eV": {"r²SCAN": 2.08}}], "lowest_route_along_[1-10]": {"hops_in_a_repeat": 4, "repeat_A": {"[1-10]": 1.83, "normal to [1-10]": 6.23}, "highest_hop": 4, "migration_barrier_eV": {"r²SCAN": 2.08, "PBEsol": 1.68, "RPBE": 1.85}}, "lowest_route_along_the_normal_to_[1-10]": {"hops_in_a_repeat": 4, "repeat_A": {"[1-10]": 1.83, "normal to [1-10]": 6.23}, "highest_hop": 4, "migration_barrier_eV": {"r²SCAN": 2.08, "PBEsol": 1.68, "RPBE": 1.85}}}], "result": {"in the perfect crystal": {"migration_barrier_eV": {"r²SCAN": 0.56, "PBEsol": 0.55, "RPBE": 0.5}}, "along [1-10]": {"migration_barrier_eV": {"r²SCAN": 2.08, "PBEsol": 1.68, "RPBE": 1.85}}, "along the normal to [1-10]": {"migration_barrier_eV": {"r²SCAN": 2.08, "PBEsol": 1.68, "RPBE": 1.85}}, "segregation_energy_eV_negative_if_bound": {"r²SCAN": -1.97, "PBEsol": -1.67, "RPBE": -1.76}, "easiest_top_over_the_lowest_state_in_the_perfect_crystal_eV": {"r²SCAN": 0.11, "PBEsol": 0.01, "RPBE": 0.08}, "easiest_direction_less_the_perfect_crystal_eV": {"r²SCAN": 1.51, "PBEsol": 1.13, "RPBE": 1.34}, "agreement": "The methods agree on the sign. In r²SCAN, PBEsol and RPBE the migration barrier is higher along the boundary. They span 0.38 eV, or 25% of the largest.", "with_the_segregation_energy_counted": {"about": "That difference plus the segregation energy is the change in the activation energy of the flux that this defect carries, while it's dilute and in equilibrium with the perfect crystal. A strongly bound one soon fills its sites, and then gains less. Another defect may carry more.", "easiest_direction_less_the_perfect_crystal_eV": {"r²SCAN": -0.46, "PBEsol": -0.54, "RPBE": -0.42}, "agreement": "The methods agree on the sign. In r²SCAN, PBEsol and RPBE that flux has a lower activation energy along the boundary. They span 0.12 eV, or 22% of the largest."}, "log10_rates": {"about": "The common logarithm of (kT/h) exp(−E/kT), per second, with that migration barrier as E. The prefactor is assumed, and entropies and correlation are left out, so it may be off by a few powers of ten. It's for a defect that is already there.", "at_100_C": {"easiest direction": {"r²SCAN": -15.2, "PBEsol": -9.8, "RPBE": -12.1, "spread": 5.4}, "perfect crystal": {"r²SCAN": 5.3, "PBEsol": 5.5, "RPBE": 6.1, "spread": 0.8}}, "at_400_C": {"easiest direction": {"r²SCAN": -2.4, "PBEsol": 0.6, "RPBE": -0.7, "spread": 3.0}, "perfect crystal": {"r²SCAN": 9.0, "PBEsol": 9.0, "RPBE": 9.4, "spread": 0.4}}}}, "structures": {"of": "O as an interstitial, at the boundary, relaxed in r²SCAN", "cell_A": [[10.3848, 6.2326, 0.0], [-7.9396, 6.2326, 0.0], [0.0, 0.0, 25.4229]], "boundary_at_z_A": 12.71, "symbols": "Ni Ni Si Si Ni Si Ni Si Si Ni Si Si Ni Si Ni Ni Si Si Ni Si Ni Si Si Ni Si Si Ni Si Ni Ni Si Si Ni Si Ni Si Si Ni Si Si Ni Si Ni Ni Si Ni Si Si Ni Si Ni Ni Si Ni Si Si Ni Si Ni Ni Si Ni Si Si Ni Si Ni Ni Si Ni Si Si Ni Si Ni Ni Si Si Ni Si Ni Si Ni Ni Si Ni Si Si Ni Si Ni Ni Si Ni Si Si Ni Si Ni Ni Si Ni Si Si Ni Si Ni Ni Ni Ni Si Ni Si Si Ni Si Ni Ni Si Ni Si Si Ni Si Ni Ni Si Ni Si Si Ni Si Ni Ni Si Ni Si Si Ni Si Ni Ni Si Si Ni Si Ni Si Ni Ni Si Ni Si Si Ni Si Ni Ni Si Ni Si Si Ni Si Ni Ni Si Ni Si Si Ni Si Ni Ni Ni Ni Si Ni Si Si Ni Si Ni Ni Si Ni Si Si Ni Si Ni Ni Si Ni Si Si Ni Si Ni Ni Si Ni Si Si Ni Si Ni Ni Si Si Ni Si Ni Si Ni Ni Si Ni Si Si Ni Si Ni Ni Si Ni Si Si Ni Si Ni Ni Si Ni Si Si Ni Si Ni Ni O", "lowest_form_A": [[-0.79, 5.01, 0.0], [0.1, 1.31, 0.0], [3.91, 1.01, 1.13], [-0.04, 3.24, 1.3], [2.18, 2.55, 1.3], [3.63, 4.26, 1.33], [1.4, 5.04, 1.55], [1.5, 0.35, 1.65], [1.5, 0.35, 23.77], [1.4, 5.04, 23.87], [3.63, 4.26, 24.09], [-0.04, 3.24, 24.12], [2.18, 2.55, 24.12], [3.91, 1.01, 24.29], [-2.62, 11.25, 0.0], [-1.73, 7.55, 0.0], [2.08, 7.24, 1.13], [-1.87, 9.48, 1.3], [0.35, 8.78, 1.3], [1.79, 10.5, 1.33], [-0.43, 11.27, 1.55], [-0.33, 6.58, 1.65], [-0.33, 6.58, 23.77], [-0.43, 11.27, 23.87], [1.79, 10.5, 24.09], [-1.87, 9.48, 24.12], [0.35, 8.78, 24.12], [2.08, 7.24, 24.29], [3.48, 11.25, 0.0], [4.38, 7.55, 0.0], [8.19, 7.24, 1.13], [4.24, 9.48, 1.3], [6.46, 8.78, 1.3], [7.9, 10.5, 1.33], [5.68, 11.27, 1.55], [5.78, 6.58, 1.65], [5.78, 6.58, 23.77], [5.68, 11.27, 23.87], [7.9, 10.5, 24.09], [4.24, 9.48, 24.12], [6.46, 8.78, 24.12], [8.19, 7.24, 24.29], [5.39, 0.02, 2.48], [4.41, 2.53, 2.75], [2.14, 2.18, 3.5], [0.43, 3.69, 3.66], [1.82, 5.47, 3.8], [4.28, 4.5, 3.88], [1.42, 0.01, 4.0], [-0.3, 1.53, 4.24], [3.55, 1.25, 4.98], [2.57, 3.74, 5.24], [0.31, 3.42, 5.94], [-1.39, 4.96, 6.14], [1.84, 0.49, 6.31], [2.46, 5.74, 6.39], [5.68, 1.26, 6.5], [3.97, 2.79, 6.75], [1.71, 2.48, 7.45], [0.73, 4.98, 7.69], [4.61, 4.68, 8.45], [2.88, 6.22, 8.71], [0.01, 1.7, 8.81], [2.47, 0.74, 8.9], [3.86, 2.53, 9.05], [2.16, 4.04, 9.15], [-0.13, 3.68, 9.89], [-1.04, 6.22, 10.02], [2.87, 5.88, 11.06], [2.9, 1.17, 11.15], [0.67, 1.98, 11.39], [4.39, 2.94, 11.41], [2.19, 3.64, 11.35], [0.55, 5.26, 11.26], [5.11, 1.17, 12.71], [4.21, 4.88, 12.71], [0.55, 5.26, 14.16], [4.39, 2.94, 14.01], [2.19, 3.64, 14.07], [0.67, 1.98, 14.04], [2.9, 1.17, 14.27], [2.87, 5.88, 14.36], [-1.04, 6.22, 15.4], [-0.13, 3.67, 15.53], [2.16, 4.04, 16.27], [3.86, 2.53, 16.37], [2.47, 0.74, 16.52], [0.01, 1.7, 16.61], [2.88, 6.22, 16.72], [4.61, 4.68, 16.97], [0.73, 4.98, 17.73], [1.71, 2.48, 17.97], [3.97, 2.79, 18.67], [5.68, 1.26, 18.92], [2.46, 5.74, 19.04], [1.84, 0.49, 19.12], [-1.39, 4.96, 19.28], [0.31, 3.42, 19.48], [2.57, 3.74, 20.18], [3.55, 1.25, 20.44], [-0.3, 1.53, 21.19], [1.42, 0.01, 21.43], [4.28, 4.5, 21.54], [1.82, 5.47, 21.62], [0.43, 3.69, 21.76], [2.14, 2.18, 21.92], [4.41, 2.53, 22.67], [5.39, 0.02, 22.95], [3.55, 6.25, 2.48], [2.58, 8.76, 2.75], [0.31, 8.41, 3.5], [-1.4, 9.93, 3.65], [-0.01, 11.71, 3.8], [2.46, 10.73, 3.88], [-0.41, 6.24, 3.98], [-2.13, 7.77, 4.23], [1.73, 7.48, 4.97], [0.74, 9.98, 5.22], [-1.53, 9.67, 5.93], [-3.23, 11.19, 6.17], [-0.01, 6.74, 6.27], [0.63, 11.96, 6.38], [3.86, 7.5, 6.53], [2.16, 9.04, 6.71], [-0.11, 8.75, 7.41], [-1.08, 11.2, 7.7], [2.78, 10.93, 8.45], [1.04, 12.43, 8.7], [-1.83, 7.98, 8.76], [0.67, 7.03, 8.76], [2.07, 8.78, 8.98], [0.34, 10.27, 9.19], [-1.93, 9.91, 9.94], [-2.91, 12.43, 10.2], [0.96, 12.09, 11.06], [1.11, 7.44, 10.98], [-1.14, 8.13, 11.35], [2.5, 9.23, 11.39], [0.28, 9.88, 11.39], [-1.45, 11.42, 11.58], [3.23, 7.46, 12.71], [2.36, 11.14, 12.71], [-1.45, 11.42, 13.85], [2.5, 9.23, 14.03], [0.28, 9.88, 14.03], [-1.14, 8.12, 14.08], [1.11, 7.44, 14.44], [0.96, 12.09, 14.37], [-2.91, 12.43, 15.22], [-1.93, 9.91, 15.48], [0.34, 10.27, 16.23], [2.07, 8.78, 16.44], [0.67, 7.03, 16.66], [-1.84, 7.98, 16.66], [1.04, 12.43, 16.73], [2.78, 10.93, 16.97], [-1.08, 11.2, 17.72], [-0.11, 8.75, 18.01], [2.16, 9.04, 18.71], [3.86, 7.5, 18.9], [0.63, 11.96, 19.04], [-0.01, 6.74, 19.15], [-3.23, 11.19, 19.26], [-1.53, 9.67, 19.5], [0.74, 9.98, 20.2], [1.73, 7.48, 20.45], [-2.13, 7.77, 21.2], [-0.41, 6.24, 21.44], [2.46, 10.73, 21.55], [-0.01, 11.71, 21.63], [-1.4, 9.93, 21.77], [0.31, 8.41, 21.93], [2.58, 8.76, 22.67], [3.55, 6.24, 22.94], [9.67, 6.25, 2.48], [8.69, 8.76, 2.75], [6.42, 8.4, 3.5], [4.71, 9.93, 3.66], [6.1, 11.72, 3.8], [8.56, 10.73, 3.87], [5.7, 6.24, 3.99], [3.98, 7.77, 4.24], [7.83, 7.47, 4.97], [6.85, 9.97, 5.22], [4.6, 9.67, 5.94], [2.89, 11.2, 6.16], [6.11, 6.72, 6.3], [6.74, 11.96, 6.38], [9.96, 7.49, 6.52], [8.26, 9.02, 6.71], [6.0, 8.71, 7.44], [5.02, 11.21, 7.7], [8.84, 10.89, 8.41], [7.14, 12.44, 8.69], [4.31, 7.96, 8.81], [6.75, 6.96, 8.86], [8.14, 8.73, 8.98], [6.43, 10.26, 9.19], [4.17, 9.94, 9.95], [3.17, 12.44, 10.23], [7.1, 12.11, 11.02], [7.15, 7.38, 11.12], [4.94, 8.18, 11.37], [8.57, 9.16, 11.35], [6.36, 9.9, 11.39], [4.66, 11.46, 11.58], [9.36, 7.44, 12.71], [8.21, 11.0, 12.71], [4.66, 11.46, 13.85], [8.57, 9.16, 14.08], [6.36, 9.9, 14.03], [4.94, 8.18, 14.05], [7.15, 7.38, 14.31], [7.1, 12.11, 14.4], [3.17, 12.44, 15.19], [4.17, 9.93, 15.48], [6.43, 10.26, 16.24], [8.14, 8.73, 16.44], [6.75, 6.96, 16.56], [4.31, 7.96, 16.61], [7.14, 12.44, 16.74], [8.84, 10.89, 17.02], [5.02, 11.21, 17.72], [6.0, 8.71, 17.98], [8.26, 9.02, 18.71], [9.96, 7.49, 18.9], [6.74, 11.96, 19.05], [6.11, 6.72, 19.12], [2.89, 11.2, 19.27], [4.6, 9.67, 19.48], [6.85, 9.97, 20.2], [7.83, 7.47, 20.45], [3.98, 7.77, 21.18], [5.7, 6.24, 21.43], [8.56, 10.73, 21.56], [6.1, 11.72, 21.62], [4.71, 9.93, 21.76], [6.42, 8.4, 21.93], [8.69, 8.76, 22.67], [9.67, 6.25, 22.95], [-0.22, 5.15, 12.71]], "top_of_the_easiest_route_A": [[-0.79, 5.01, 0.0], [0.1, 1.31, 0.0], [3.91, 1.01, 1.13], [-0.04, 3.24, 1.3], [2.18, 2.55, 1.3], [3.63, 4.26, 1.33], [1.4, 5.04, 1.55], [1.5, 0.35, 1.65], [1.5, 0.35, 23.77], [1.4, 5.04, 23.87], [3.63, 4.26, 24.09], [-0.04, 3.24, 24.12], [2.18, 2.55, 24.12], [3.91, 1.01, 24.29], [-2.62, 11.25, 0.0], [-1.73, 7.55, 0.0], [2.08, 7.24, 1.13], [-1.87, 9.48, 1.3], [0.35, 8.78, 1.3], [1.79, 10.5, 1.33], [-0.43, 11.27, 1.55], [-0.33, 6.58, 1.65], [-0.33, 6.58, 23.77], [-0.43, 11.27, 23.87], [1.79, 10.5, 24.09], [-1.87, 9.48, 24.12], [0.35, 8.78, 24.12], [2.08, 7.24, 24.29], [3.48, 11.25, 0.0], [4.38, 7.55, 0.0], [8.19, 7.24, 1.13], [4.24, 9.48, 1.3], [6.46, 8.78, 1.3], [7.9, 10.5, 1.33], [5.68, 11.27, 1.55], [5.78, 6.58, 1.65], [5.78, 6.58, 23.77], [5.68, 11.27, 23.87], [7.9, 10.5, 24.09], [4.24, 9.48, 24.12], [6.46, 8.78, 24.12], [8.19, 7.24, 24.29], [5.39, 0.01, 2.48], [4.42, 2.53, 2.76], [2.14, 2.17, 3.5], [0.44, 3.69, 3.66], [1.83, 5.48, 3.8], [4.29, 4.5, 3.88], [1.43, 0.0, 3.99], [-0.29, 1.54, 4.24], [3.56, 1.24, 4.98], [2.58, 3.74, 5.22], [0.32, 3.43, 5.94], [-1.39, 4.96, 6.18], [1.84, 0.49, 6.29], [2.47, 5.73, 6.38], [5.7, 1.26, 6.53], [3.99, 2.8, 6.73], [1.73, 2.49, 7.43], [0.76, 4.97, 7.7], [4.61, 4.69, 8.44], [2.89, 6.21, 8.68], [0.03, 1.72, 8.82], [2.48, 0.75, 8.8], [3.9, 2.53, 8.99], [2.17, 4.04, 9.18], [-0.1, 3.68, 9.96], [-1.08, 6.22, 10.23], [2.8, 5.89, 11.03], [3.01, 1.19, 10.97], [0.72, 1.87, 11.48], [4.36, 3.01, 11.38], [2.11, 3.71, 11.35], [0.4, 5.21, 11.58], [5.11, 1.22, 12.7], [4.16, 4.91, 12.71], [0.35, 5.23, 13.85], [4.29, 2.99, 14.0], [2.05, 3.7, 14.05], [0.58, 1.98, 14.14], [2.82, 1.22, 14.32], [2.77, 5.88, 14.38], [-1.13, 6.22, 15.2], [-0.16, 3.73, 15.5], [2.13, 4.06, 16.24], [3.84, 2.53, 16.39], [2.45, 0.76, 16.55], [-0.03, 1.74, 16.64], [2.85, 6.22, 16.73], [4.57, 4.69, 16.96], [0.72, 4.99, 17.72], [1.7, 2.49, 17.98], [3.96, 2.8, 18.67], [5.67, 1.26, 18.89], [2.44, 5.73, 19.04], [1.81, 0.5, 19.12], [-1.41, 4.97, 19.26], [0.3, 3.44, 19.48], [2.56, 3.74, 20.19], [3.54, 1.25, 20.43], [-0.31, 1.54, 21.18], [1.41, 0.01, 21.43], [4.28, 4.5, 21.54], [1.82, 5.48, 21.62], [0.42, 3.7, 21.76], [2.13, 2.18, 21.92], [4.41, 2.53, 22.67], [5.38, 0.02, 22.94], [3.56, 6.25, 2.48], [2.58, 8.76, 2.75], [0.31, 8.41, 3.5], [-1.4, 9.93, 3.67], [-0.0, 11.71, 3.81], [2.46, 10.73, 3.87], [-0.4, 6.24, 4.0], [-2.12, 7.77, 4.24], [1.73, 7.48, 4.98], [0.75, 9.97, 5.23], [-1.5, 9.66, 5.96], [-3.21, 11.2, 6.16], [0.01, 6.72, 6.31], [0.64, 11.96, 6.38], [3.87, 7.49, 6.52], [2.16, 9.02, 6.74], [-0.09, 8.71, 7.46], [-1.07, 11.21, 7.71], [2.77, 10.9, 8.42], [1.05, 12.44, 8.69], [-1.8, 7.96, 8.82], [0.66, 6.96, 8.9], [2.05, 8.75, 9.02], [0.34, 10.28, 9.2], [-1.92, 9.94, 9.94], [-2.91, 12.44, 10.22], [1.01, 12.13, 11.05], [1.06, 7.42, 11.16], [-1.15, 8.21, 11.37], [2.51, 9.21, 11.4], [0.31, 9.92, 11.41], [-1.42, 11.46, 11.57], [3.24, 7.45, 12.71], [2.36, 11.14, 12.72], [-1.47, 11.46, 13.84], [2.48, 9.21, 14.01], [0.27, 9.91, 14.01], [-1.18, 8.21, 14.06], [1.04, 7.43, 14.27], [0.95, 12.11, 14.38], [-2.95, 12.44, 15.2], [-1.98, 9.94, 15.46], [0.3, 10.28, 16.22], [2.01, 8.76, 16.39], [0.61, 6.98, 16.52], [-1.85, 7.97, 16.6], [1.01, 12.45, 16.73], [2.73, 10.91, 16.98], [-1.11, 11.22, 17.71], [-0.13, 8.72, 17.96], [2.13, 9.02, 18.68], [3.84, 7.5, 18.9], [0.61, 11.96, 19.04], [-0.01, 6.73, 19.11], [-3.24, 11.2, 19.25], [-1.53, 9.67, 19.47], [0.73, 9.97, 20.19], [1.71, 7.48, 20.44], [-2.14, 7.77, 21.18], [-0.42, 6.24, 21.42], [2.45, 10.73, 21.54], [-0.02, 11.71, 21.62], [-1.41, 9.93, 21.75], [0.3, 8.41, 21.92], [2.58, 8.76, 22.67], [3.55, 6.25, 22.94], [9.66, 6.25, 2.48], [8.69, 8.76, 2.76], [6.42, 8.41, 3.5], [4.71, 9.93, 3.67], [6.11, 11.71, 3.81], [8.57, 10.73, 3.89], [5.7, 6.24, 4.0], [3.98, 7.77, 4.24], [7.84, 7.48, 4.99], [6.86, 9.97, 5.24], [4.6, 9.65, 5.95], [2.9, 11.18, 6.15], [6.12, 6.73, 6.31], [6.75, 11.96, 6.39], [9.97, 7.49, 6.52], [8.27, 9.02, 6.76], [6.01, 8.72, 7.47], [5.03, 11.2, 7.7], [8.9, 10.92, 8.48], [7.17, 12.44, 8.7], [4.3, 7.94, 8.81], [6.77, 6.98, 8.89], [8.17, 8.76, 9.05], [6.45, 10.28, 9.2], [4.17, 9.91, 9.93], [3.22, 12.41, 10.12], [7.11, 12.07, 11.06], [7.18, 7.41, 11.14], [4.95, 8.18, 11.38], [8.62, 9.22, 11.41], [6.4, 9.88, 11.41], [4.65, 11.42, 11.54], [9.3, 7.46, 12.74], [8.47, 11.15, 12.73], [4.6, 11.41, 13.86], [8.56, 9.23, 14.03], [6.36, 9.9, 14.03], [4.92, 8.19, 14.05], [7.14, 7.41, 14.29], [7.02, 12.12, 14.36], [3.15, 12.43, 15.26], [4.13, 9.92, 15.5], [6.41, 10.3, 16.22], [8.11, 8.78, 16.39], [6.72, 6.98, 16.53], [4.26, 7.95, 16.61], [7.13, 12.46, 16.73], [8.84, 10.94, 16.98], [4.99, 11.22, 17.71], [5.98, 8.73, 17.96], [8.24, 9.03, 18.68], [9.94, 7.5, 18.9], [6.72, 11.96, 19.04], [6.09, 6.74, 19.11], [2.87, 11.2, 19.26], [4.58, 9.67, 19.47], [6.83, 9.98, 20.18], [7.82, 7.48, 20.44], [3.97, 7.77, 21.18], [5.69, 6.24, 21.42], [8.56, 10.73, 21.54], [6.09, 11.72, 21.62], [4.7, 9.93, 21.76], [6.41, 8.41, 21.92], [8.68, 8.76, 22.67], [9.66, 6.25, 22.94], [1.9, 1.17, 12.56]]}, "notes_on_the_results": {"doubts": ["For O as an interstitial, in the perfect crystal: its lowest form also has Ni of the clean cell over 0.7 Å from any site, as when the guest pushes an atom aside or takes its place. Its routes don't pass that form, so its barriers assume equilibrium between the forms, and leaving it may take more."]}, "run_times": ["search for forms and paths on the learned potential PET-MAD, 2 runs (97 to 241 atoms): 2 to 14,801 s each on 16 vCPUs (AMD EPYC).", "r²SCAN relaxations of forms, paths and saddles in the DFT code, 33 runs (241 atoms): 129 to 3,685 s each on 16 vCPUs (AMD EPYC, AMD EPYC 9755, Intel Xeon, Intel Xeon 6975P-C).", "search for forms and paths on the learned potential PET-MAD, 14 runs (97 to 241 atoms): 2 to 5,549 s each on 8 vCPUs (AMD EPYC, Intel Xeon).", "r²SCAN single point, with a search for lower electronic states, in the DFT code, 6 runs (241 atoms): 70 to 89 s each on one H100.", "PBEsol stresses of the perfect crystal, for its lattice, in the DFT code (8 atoms): 54 s on 16 vCPUs (AMD EPYC).", "PBEsol single point, with a search for lower electronic states, in the DFT code, 3 runs (241 atoms): 38 to 40 s each on one H100.", "RPBE stresses of the perfect crystal, for its lattice, in the DFT code (8 atoms): 49 s on 16 vCPUs (AMD EPYC).", "RPBE single point, with a search for lower electronic states, in the DFT code, 3 runs (241 atoms): 42 to 43 s each on one H100.", "r²SCAN single point, with a search for lower electronic states, in the DFT code (240 atoms): 1,994 s on 32 vCPUs (Intel Xeon).", "PBEsol single point, with a search for lower electronic states, in the DFT code (240 atoms): 498 s on 32 vCPUs (AMD EPYC).", "RPBE single point, with a search for lower electronic states, in the DFT code (240 atoms): 659 s on 32 vCPUs (AMD EPYC).", "r²SCAN relaxations of forms, paths and saddles in the DFT code, 5 runs (97 atoms): 227 to 414 s each on 8 vCPUs (AMD EPYC, Intel Xeon).", "r²SCAN single point, with a search for lower electronic states, in the DFT code, 6 runs (96 to 97 atoms): 501 to 871 s each on 8 vCPUs (AMD EPYC, AMD EPYC 9755).", "PBEsol single point, with a search for lower electronic states, in the DFT code, 3 runs (96 to 97 atoms): 267 to 320 s each on 8 vCPUs (AMD EPYC, AMD EPYC 9755).", "RPBE single point, with a search for lower electronic states, in the DFT code, 3 runs (96 to 97 atoms): 281 to 502 s each on 8 vCPUs (AMD EPYC, AMD EPYC 9755, Intel Xeon)."]}